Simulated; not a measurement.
{"material": "Pm-3m FeCo(110) on Pnma Sb₂Se₃(100)", "family": "metals on semiconductors and insulators", "design": {"substrate": "Sb2Se3", "film": "FeCo", "fit": 1}, "method": "One abrupt interface between two stoichiometric slabs in vacuum, at 0 K, with the film strained to the substrate. Indices are on the axes of each space group's standard setting. Each crystal was relaxed beforehand in r²SCAN+rVV10 in VASP. The learned potential PET-MAD ranked its faces and endings, and with D3 chose the arrangement, and but for magnetic metals and some other magnets set the film's thinning and inner displacements and each slab's far face, which DFT holds as they are. r²SCAN+rVV10 in our DFT code (PAW, 480 eV, dipole correction) relaxed up to 6 Å on each side of the interface, and the same atoms of each slab alone, for up to three pairs of endings. The values are those of the pair with the highest work of separation less the cost of its two cuts, which is the potential's less what the bare slabs gain in DFT. Band edges are those of the unstrained bulk crystals in HSE06, plus any spin–orbit shift from r²SCAN in VASP, lined up by the atoms' potentials in each slab's middle, and followed to the interface along any field there.", "check_against_measurements": {"summary": "The barriers were compared with published measurements on 249 pairs, whatever face was measured and with a pair's two barriers related by its measured gap, and were 0.45 eV off for electrons and 0.53 for holes (root mean square), with the largest misses on wide gaps. Their differences between two substrates under one metal beat predicting none, though for electrons only narrowly without the gaps of over 5 eV, but those between two metals on one substrate didn't: they were 0.44 eV off against 0.38, though 70% of those measured at 0.2 eV or more had the right sign. The works were compared with those of 62 pairs, mostly from liquid drops on ceramics or glass and then raised by 28% (the median by which the solid metals' calculated surface energies exceed their liquids' measured surface tensions), and were 0.76 J/m² too high on average, most of all on nitrides, SiC and diamond, and their differences were worse than predicting none (1.04 against 0.54 J/m²). The dipole is unchecked. Where two metals' barriers were calculated to differ by 0.65 eV or more, the measured difference was typically a third of that, so a ranking of metals is the calculation's, and may not hold in real contacts. The 25 electron barriers that were calculated at 0.6 eV or less, with 1.5 eV or more for holes, were 0.5 eV too low on average. About a fifth of the library was added after this comparison: most of its magnets, ordered alloys and semimetals, every crystal of over 24 atoms, and those with Pr, Nd or a noble gas. Eleven electron barriers with those metals, seven of them Cr's, were then 0.77 eV off, or 0.43 without Cr on BN, which was 2.2 eV too low. Three more were stopped unfinished.", "properties": {"electron barrier": {"bar": "missed, with an error in a change of substrate of 0.63 eV, against a bar of 0.40 and 1.31 for predicting no change", "least_change_taken_as_resolved": "0.65 eV"}, "hole barrier": {"bar": "missed, with an error in a change of substrate of 0.80 eV, against a bar of 0.40 and 1.71 for predicting no change", "least_change_taken_as_resolved": "0.8 eV"}}, "failed": {"a barrier's change between two metals on one substrate": "an error of 0.44 eV, against a bar of 0.40 and 0.38 for predicting no change", "work of separation": "an error in a change of 1.04 J/m², against a bar of 0.45 and 0.54 for predicting no change"}}, "known_limit": "Against measurements of liquid metals on crystals with a gap, this method's works of separation did worse than predicting no change. They are those of ideal, clean faces, and can be many times the measured ones, above all on diamond, SiC and nitrides.", "warnings": ["Nothing tests how far the two crystals would react in time, or whether this interface could be grown. Other faces, endings or oxygen contents can give very different values."], "caution": "Some of these results are doubtful; see the notes after them.", "substrate": {"formula": "Sb2Se3", "space_group": "Pnma", "lattice_lengths_A": [11.993, 3.991, 11.636], "face": "(100)", "cells_in_the_ending": 1, "outer_planes_before_relaxing": "Se, SbSe at 0.9 Å, SbSe at 2.0 Å, SbSe at 3.0 Å", "on_the_relaxed_bare_face": "each element's outermost atom lies at a depth of 0.0 Å for Se and 0.9 Å for Sb", "hse06_gap_eV": 1.34, "r2scan_rvv10_gap_without_spin_orbit_coupling_eV": 1.12, "spin_orbit_coupling_included": true, "bare_ionisation_energy_eV": 5.47, "bare_electron_affinity_eV": 4.13}, "film": {"formula": "FeCo", "space_group": "Pm-3m", "lattice_lengths_A": [2.828, 2.828, 2.828], "face": "(110)", "cells_in_the_ending": 1, "outer_planes_before_relaxing": "FeCo, FeCo at 2.0 Å", "on_the_relaxed_bare_face": "each element's outermost atom lies at a depth of 0.0 Å for Fe and 0.1 Å for Co", "note": "The lattice lengths are the unstrained crystal's, and the bare levels the strained film's.", "bare_work_function_eV": 4.98}, "fit": "4 cells of FeCo(110) on 1 of Sb₂Se₃(100), with [1-10] along [010], in 46.4 Å² and 88 atoms; the film is strained by +2.9% and −0.2% in the plane and −1.5% along its normal", "values": {"electron_barrier_eV": 0.61, "hole_barrier_eV": 0.74, "work_of_separation_J_per_m2": 1.53, "shortest_distance_across_A": 2.36, "interface_dipole_eV": 0.24}, "standard_errors": {}, "definitions": {"electron_barrier_eV": "The substrate's conduction edge less the Fermi level.", "hole_barrier_eV": "The Fermi level less the substrate's valence edge.", "work_of_separation_J_per_m2": "The energy to part the interface into two relaxed slabs, with the film still strained.", "shortest_distance_across_A": "The shortest distance between an atom of the substrate and one of the film.", "interface_dipole_eV": "How far joining raises the film's levels against the substrate's, from where a common vacuum level puts them."}, "search": ["the learned potential PET-MAD, with D3's dispersion, relaxed 32 placings, and has a work of separation of 1.94 J/m² for this one", "Sb₂Se₃ ends, before relaxing and in one cell of its face, in Se, SbSe at 0.9 Å, SbSe at 2.0 Å, SbSe at 3.0 Å", "FeCo ends, before relaxing and in one cell of its face, in FeCo, FeCo at 2.0 Å", "the potential has no spin, and was given Cr in place of Fe and Ni in place of Co", "in the search, ferromagnetic FeCo kept its bulk's structure throughout"], "other_endings": [], "bonding": "shortest distance across 2.36 Å (Fe–Se, the film's atom first); contacts within 1.17 times their covalent radii and 0.7 Å of both atoms' shortest: Fe–Se 8.6 per nm² at 2.36–2.53 Å, Co–Se 4.3 per nm² at 2.42–2.44 Å, Fe–Sb 4.3 per nm² at 2.55–2.63 Å, Co–Sb 4.3 per nm² at 2.78–2.91 Å", "structure": {"cell_A": [[3.991, 0.0, 0.0], [0.0, 11.636, 0.0], [0.0, 0.0, 48.0]], "symbols": "Se Sb Se Se Sb Sb Se Se Sb Se Se Sb Se Se Sb Sb Se Se Sb Se Se Sb Se Se Sb Sb Se Se Sb Se Se Sb Se Se Sb Sb Se Se Sb Se Fe Co Fe Co Fe Co Fe Co Fe Co Fe Co Fe Co Fe Co Fe Co Fe Co Fe Co Fe Co Fe Co Fe Co Fe Co Fe Co Fe Co Fe Co Fe Co Fe Co Fe Co Fe Co Fe Co Fe Co", "substrate_atoms": 40, "positions_from_the_learned_potential_A": [[0.99, 2.22, 6.71], [2.99, 0.53, 7.59], [2.99, 5.28, 7.53], [1.0, 10.08, 8.71], [0.99, 4.04, 8.78], [2.99, 7.88, 9.69], [2.99, 1.49, 9.96], [0.99, 6.42, 10.8], [0.99, 11.21, 11.04], [2.99, 9.39, 11.86], [1.0, 3.57, 12.82], [2.99, 5.38, 13.6], [2.99, 0.63, 13.81], [1.0, 7.3, 14.7], [1.0, 2.0, 14.98], [2.99, 9.64, 15.7], [2.99, 4.33, 15.98], [1.0, 11.0, 16.87], [1.0, 6.26, 17.08], [2.99, 8.07, 17.86], [1.0, 2.25, 18.81], [2.99, 0.44, 19.59], [2.99, 5.18, 19.81], [1.0, 10.15, 20.7], [1.0, 3.82, 20.98], [2.99, 7.81, 21.69], [2.99, 1.49, 21.98], [1.0, 6.45, 22.86], [1.0, 11.2, 23.08], [2.99, 9.39, 23.86], [0.97, 3.72, 24.73], [2.91, 5.54, 25.65], [3.0, 0.8, 25.67], [0.98, 7.19, 26.95], [0.98, 2.36, 26.94], [3.1, 10.55, 27.41], [2.95, 4.12, 27.88], [3.77, 0.58, 29.58], [0.79, 6.24, 29.38], [1.09, 9.29, 29.67], [2.48, 4.89, 41.29], [0.48, 6.35, 41.29], [0.48, 4.89, 39.32], [2.48, 6.35, 39.32], [2.48, 4.89, 37.35], [0.48, 6.35, 37.35], [0.48, 4.89, 35.38], [2.48, 6.35, 35.38], [2.48, 4.89, 33.41], [0.48, 6.35, 33.41], [0.48, 4.89, 31.43], [2.48, 6.35, 31.43], [2.48, 7.8, 41.29], [0.48, 9.26, 41.29], [0.48, 7.8, 39.32], [2.48, 9.26, 39.32], [2.48, 7.8, 37.35], [0.48, 9.26, 37.35], [0.48, 7.8, 35.38], [2.48, 9.26, 35.38], [2.48, 7.8, 33.41], [0.48, 9.26, 33.41], [0.48, 7.8, 31.43], [2.48, 9.26, 31.43], [2.48, 10.71, 41.29], [0.48, 0.53, 41.29], [0.48, 10.71, 39.32], [2.48, 0.53, 39.32], [2.48, 10.71, 37.35], [0.48, 0.53, 37.35], [0.48, 10.71, 35.38], [2.48, 0.53, 35.38], [2.48, 10.71, 33.41], [0.48, 0.53, 33.41], [0.48, 10.71, 31.43], [2.48, 0.53, 31.43], [2.48, 1.99, 41.29], [0.48, 3.44, 41.29], [0.48, 1.99, 39.32], [2.48, 3.44, 39.32], [2.48, 1.99, 37.35], [0.48, 3.44, 37.35], [0.48, 1.99, 35.38], [2.48, 3.44, 35.38], [2.48, 1.99, 33.41], [0.48, 3.44, 33.41], [0.48, 1.99, 31.43], [2.48, 3.44, 31.43]], "relaxed_positions_A": [[0.99, 2.22, 6.71], [2.99, 0.53, 7.59], [2.99, 5.28, 7.53], [1.0, 10.08, 8.71], [0.99, 4.04, 8.78], [2.99, 7.88, 9.69], [2.99, 1.49, 9.96], [0.99, 6.42, 10.8], [0.99, 11.21, 11.04], [2.99, 9.39, 11.86], [1.0, 3.57, 12.82], [2.99, 5.38, 13.6], [2.99, 0.63, 13.81], [1.0, 7.3, 14.7], [1.0, 2.0, 14.98], [2.99, 9.64, 15.7], [2.99, 4.33, 15.98], [1.0, 11.0, 16.87], [1.0, 6.26, 17.08], [2.99, 8.07, 17.86], [1.0, 2.25, 18.81], [2.99, 0.44, 19.59], [2.99, 5.18, 19.81], [1.0, 10.15, 20.7], [1.0, 3.82, 20.98], [2.99, 7.81, 21.69], [2.99, 1.49, 21.98], [1.0, 6.45, 22.86], [1.0, 11.2, 23.08], [2.99, 9.39, 23.86], [0.99, 3.73, 24.72], [2.98, 5.6, 25.69], [3.02, 0.75, 25.66], [0.98, 7.16, 26.98], [0.99, 2.37, 26.9], [3.15, 10.62, 27.52], [2.98, 4.11, 27.88], [3.8, 0.69, 29.59], [0.62, 6.17, 29.51], [0.89, 9.17, 29.75], [2.5, 4.89, 41.42], [0.5, 6.34, 41.42], [0.5, 4.89, 39.45], [2.5, 6.34, 39.45], [2.5, 4.89, 37.48], [0.5, 6.34, 37.48], [0.5, 4.89, 35.52], [2.5, 6.35, 35.51], [2.5, 4.89, 33.53], [0.51, 6.33, 33.54], [0.51, 4.77, 31.64], [2.53, 6.29, 31.53], [2.5, 7.79, 41.42], [0.5, 9.25, 41.42], [0.5, 7.79, 39.45], [2.5, 9.25, 39.45], [2.5, 7.79, 37.48], [0.5, 9.25, 37.48], [0.5, 7.8, 35.49], [2.5, 9.25, 35.49], [2.51, 7.79, 33.49], [0.51, 9.27, 33.51], [0.51, 7.76, 31.6], [2.52, 9.25, 31.56], [2.5, 10.7, 41.42], [0.5, 0.52, 41.42], [0.5, 10.7, 39.45], [2.5, 0.52, 39.45], [2.5, 10.7, 37.48], [0.5, 0.52, 37.48], [0.5, 10.7, 35.49], [2.49, 0.52, 35.5], [2.49, 10.72, 33.48], [0.49, 0.54, 33.51], [0.48, 10.78, 31.48], [2.45, 0.58, 31.59], [2.5, 1.98, 41.42], [0.5, 3.43, 41.42], [0.5, 1.98, 39.45], [2.5, 3.43, 39.45], [2.5, 1.98, 37.48], [0.5, 3.43, 37.48], [0.5, 1.96, 35.52], [2.49, 3.43, 35.52], [2.49, 1.98, 33.53], [0.5, 3.41, 33.57], [0.49, 2.08, 31.52], [2.49, 3.44, 31.67]], "largest_force_eV_per_A": 0.077}, "notes_on_the_results": {"warnings": ["The joined cell has rearranged, moving an atom of Se in Sb₂Se₃ by 2.4 Å, and another search could end elsewhere."]}, "run_times": ["structure search with the learned potential PET-MAD and D3 (88 atoms): 183 s on 16 vCPUs (AMD EPYC).", "r²SCAN+rVV10 potentials and edges of a bulk crystal in our DFT code (20 atoms): 27 s on 16 vCPUs (AMD EPYC).", "HSE06 band edges of a bulk crystal in our DFT code (20 atoms): 43 s on 16 vCPUs (AMD EPYC).", "r²SCAN+rVV10 relaxation of a slab in our DFT code, 3 runs (40 to 88 atoms): 69 to 1,735 s each on 16 vCPUs (AMD EPYC, Intel Xeon).", "r²SCAN+rVV10 single point of a slab in our DFT code (88 atoms): 568 s on 60 vCPUs (Intel Xeon).", "r²SCAN+rVV10 single point of a slab in our DFT code, 2 runs (40 to 48 atoms): 38 to 65 s each on 16 vCPUs (AMD EPYC)."]}